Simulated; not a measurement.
{"series": "Guests between the atoms in Ta2O5 (C2/c)", "what_changes": "the guest", "about": "These values are gathered from the members' own records, and the series may have further members that aren't given here. A pair of members is compared in the methods that have both. The methods disagree on it if two put it in opposite orders, each by more than any stated margin, and it's otherwise too close to tell if one is within that margin. Signs are counted likewise. A percentage is null where the mean size is within the margin. Agreement between methods doesn't show that they're right.", "quantities": [{"quantity": "the donor level, at which it stops being positive, in eV below the conduction-band bottom", "methods_and_checks": ["Each member is one guest atom in a supercell at one k-point, corrected for the cell's size, and usually by a larger cell in r²SCAN, which in narrow gaps has four. With VASP its structures were searched for in PBEsol and relaxed in r²SCAN, with rVV10 where that is named. The hybrids HSE06 and DD-RSH-CAM, in our DFT code, start mainly from those and from each other's, and r²SCAN's levels are set against HSE06's band edges, so the three aren't independent. Spin–orbit coupling is left out. Where an element has several sites, members may be on different ones. A value that isn't settled is left out, and the members' own records have further doubts. On 104 measured levels r²SCAN was 14% of the gap off on average, which passed our mark. It missed on 3d metals on a site and in Ge. On 105 measured levels HSE06 was 13% of the gap off on average, which passed our mark. It missed on 3d metals on a site, on interstitials and in Ge. On 98 measured levels DD-RSH-CAM was 16% of the gap off on average, which passed our mark. It missed on 3d metals on a site, on interstitials, in Ge, on single acceptors, on interstitial hydrogen and on 3d metals. The tests of the method as it's run here weren't blind: the calculation, and our rules for which values count, were refined after results on those cases had been seen, though nothing was fitted to them. In earlier blind tests against measurement, all three passed our mark on hydrogen and missed it on single donors, and r²SCAN passed it on 3d metals and missed it on single acceptors. A level in the gap is never negative, so the tally of signs says nothing here."], "members": [{"member": "H", "note": "It rests on a trapped carrier's orbital in r²SCAN.", "r²SCAN": 0.54, "HSE06": 0.32, "DD-RSH-CAM": 0.64}, {"member": "Li", "note": "A hydrogen-like model gives it in r²SCAN. A spread carrier makes it less sure in HSE06. It isn't settled in DD-RSH-CAM.", "r²SCAN": 0.03, "HSE06": 0.1}, {"member": "B", "note": "None is counted, though there may be one, in r²SCAN and DD-RSH-CAM. It isn't settled in HSE06."}, {"member": "C", "note": "It is (+4/0) in each method. It was also given starting structures that our other runs suggested, which other members may have lacked. At a charge of −4 it has taken one O's site in r²SCAN, so the atom without a site is the host's.", "r²SCAN": 1.31, "HSE06": 1.2, "DD-RSH-CAM": 1.43}, {"member": "F", "note": "It is (+1/−1) in each method. At a charge of +4 the larger supercell gave no usable energy for its lowest state. At a charge of +5, +4, +3, +2 and +1 it has taken one O's site in r²SCAN, so the atom without a site is the host's.", "r²SCAN": 2.73, "HSE06": 2.62, "DD-RSH-CAM": 2.84}, {"member": "Na", "note": "It rests on a trapped carrier's orbital in r²SCAN. A spread carrier makes it less sure in HSE06. It isn't settled in DD-RSH-CAM.", "r²SCAN": 0.21, "HSE06": 0.11}, {"member": "Mg", "note": "None is counted, though there may be one, in r²SCAN. It isn't settled in HSE06 and DD-RSH-CAM."}, {"member": "Al", "note": "None is counted, though there may be one, in r²SCAN. It isn't settled in HSE06 and DD-RSH-CAM."}, {"member": "Si", "note": "None is counted, though there may be one, in r²SCAN. It isn't settled in HSE06 and DD-RSH-CAM."}, {"member": "P", "note": "It is (+3/−1) in r²SCAN. It isn't settled in HSE06 and DD-RSH-CAM. It was also given starting structures that our other runs suggested, which other members may have lacked.", "r²SCAN": 0.71}, {"member": "Cl", "note": "It is (+1/−1) in each method.", "r²SCAN": 2.02, "HSE06": 2.0, "DD-RSH-CAM": 2.27}, {"member": "Ar", "note": "It is (+3/0) in r²SCAN and HSE06. It isn't settled in DD-RSH-CAM. Its charges are probably the host's.", "r²SCAN": 3.14, "HSE06": 3.08}, {"member": "K", "note": "It is probably shallower than is given in r²SCAN. A spread carrier makes it less sure in HSE06. It isn't settled in DD-RSH-CAM.", "r²SCAN": 0.04, "HSE06": 0.19}, {"member": "Ti", "r²SCAN": 0.55, "HSE06": 0.35, "DD-RSH-CAM": 0.55}, {"member": "Cr", "note": "It is (+2/0) in HSE06. It is (+3/0) in DD-RSH-CAM. It has no larger supercell.", "r²SCAN": 0.49, "HSE06": 0.43, "DD-RSH-CAM": 0.73}, {"member": "Mn", "note": "It isn't settled in r²SCAN and DD-RSH-CAM. At a charge of +6 and +5 the larger supercell gave no usable energy for its lowest state.", "HSE06": 0.16}, {"member": "Fe", "r²SCAN": 0.62, "HSE06": 0.28, "DD-RSH-CAM": 0.4}, {"member": "Cu", "note": "A hydrogen-like model gives it in each method.", "r²SCAN": 0.03, "HSE06": 0.03, "DD-RSH-CAM": 0.03}, {"member": "Zn", "note": "None is counted, though there may be one, in r²SCAN. It isn't settled in HSE06 and DD-RSH-CAM."}, {"member": "As", "note": "It is (+3/−1) in r²SCAN and HSE06. It isn't settled in DD-RSH-CAM.", "r²SCAN": 1.14, "HSE06": 1.05}, {"member": "Mo", "note": "It was also given starting structures that our other runs suggested, which other members may have lacked. At a charge of +6 it has taken one Ta's site in r²SCAN, so the atom without a site is the host's.", "r²SCAN": 1.11, "HSE06": 0.99, "DD-RSH-CAM": 1.14}, {"member": "Ru", "note": "It is (+2/0) in r²SCAN and HSE06. It has no larger supercell. It was also given starting structures that our other runs suggested, which other members may have lacked. At a charge of +7 it has taken one Ta's site in r²SCAN, so the atom without a site is the host's.", "r²SCAN": 0.74, "HSE06": 0.61, "DD-RSH-CAM": 0.76}, {"member": "Pd", "r²SCAN": 1.9, "HSE06": 1.75, "DD-RSH-CAM": 1.76}, {"member": "Ag", "note": "A hydrogen-like model gives it in r²SCAN and HSE06. It isn't settled in DD-RSH-CAM.", "r²SCAN": 0.03, "HSE06": 0.03}, {"member": "W", "note": "It was also given starting structures that our other runs suggested, which other members may have lacked. At a charge of +6 it has taken one Ta's site in r²SCAN, so the atom without a site is the host's.", "r²SCAN": 1.08, "HSE06": 0.95, "DD-RSH-CAM": 1.16}, {"member": "Pt", "note": "It is (+2/0) in each method. It has no larger supercell.", "r²SCAN": 2.0, "HSE06": 1.87, "DD-RSH-CAM": 2.14}, {"member": "Au", "note": "None is counted, though there may be one, in r²SCAN. It isn't settled in HSE06 and DD-RSH-CAM."}], "agreement": {"margin": 0.05, "all methods": {"on_each_member's_sign": {"agree": 15, "disagree": 0, "too_close_to_tell": 4}, "on_each_pair's_order": {"agree": 153, "disagree": 5, "too_close_to_tell": 13}}, "HSE06 against r²SCAN": {"on_each_member's_sign": {"agree": 15, "disagree": 0, "too_close_to_tell": 4}, "on_each_pair's_order": {"agree": 154, "disagree": 4, "too_close_to_tell": 13}, "mean_difference": -0.0921, "mean_absolute_difference_as_percent_of_the_mean_size": 11.1, "mean_absolute_difference_in_changes_between_members_as_percent_of_their_mean_size": 11.2}, "DD-RSH-CAM against r²SCAN": {"on_each_member's_sign": {"agree": 12, "disagree": 0, "too_close_to_tell": 1}, "on_each_pair's_order": {"agree": 69, "disagree": 4, "too_close_to_tell": 5}, "mean_difference": 0.0562, "mean_absolute_difference_as_percent_of_the_mean_size": 9.6, "mean_absolute_difference_in_changes_between_members_as_percent_of_their_mean_size": 16.6}}}, {"quantity": "the acceptor level, at which it turns negative, in eV above the valence-band top", "methods_and_checks": ["Each member is one guest atom in a supercell at one k-point, corrected for the cell's size, and usually by a larger cell in r²SCAN, which in narrow gaps has four. With VASP its structures were searched for in PBEsol and relaxed in r²SCAN, with rVV10 where that is named. The hybrids HSE06 and DD-RSH-CAM, in our DFT code, start mainly from those and from each other's, and r²SCAN's levels are set against HSE06's band edges, so the three aren't independent. Spin–orbit coupling is left out. Where an element has several sites, members may be on different ones. A value that isn't settled is left out, and the members' own records have further doubts. On 104 measured levels r²SCAN was 14% of the gap off on average, which passed our mark. It missed on 3d metals on a site and in Ge. On 105 measured levels HSE06 was 13% of the gap off on average, which passed our mark. It missed on 3d metals on a site, on interstitials and in Ge. On 98 measured levels DD-RSH-CAM was 16% of the gap off on average, which passed our mark. It missed on 3d metals on a site, on interstitials, in Ge, on single acceptors, on interstitial hydrogen and on 3d metals. The tests of the method as it's run here weren't blind: the calculation, and our rules for which values count, were refined after results on those cases had been seen, though nothing was fitted to them. In earlier blind tests against measurement, all three passed our mark on hydrogen and missed it on single donors, and r²SCAN passed it on 3d metals and missed it on single acceptors. A level in the gap is never negative, so the tally of signs says nothing here."], "members": [{"member": "H", "note": "It isn't settled in r²SCAN.", "HSE06": 4.44, "DD-RSH-CAM": 5.23}, {"member": "Li", "note": "None was found in r²SCAN and HSE06. It isn't settled in DD-RSH-CAM."}, {"member": "B", "note": "None is counted, though there may be one, in r²SCAN and DD-RSH-CAM. It isn't settled in HSE06."}, {"member": "C", "note": "It is (0/−2) in r²SCAN and HSE06. It was also given starting structures that our other runs suggested, which other members may have lacked. At a charge of −4 it has taken one O's site in r²SCAN, so the atom without a site is the host's.", "r²SCAN": 3.77, "HSE06": 3.95, "DD-RSH-CAM": 4.56}, {"member": "N", "note": "It was also given starting structures that our other runs suggested, which other members may have lacked.", "r²SCAN": 2.92, "HSE06": 3.03, "DD-RSH-CAM": 3.76}, {"member": "F", "note": "It is (+1/−1) in each method. At a charge of +4 the larger supercell gave no usable energy for its lowest state. At a charge of +5, +4, +3, +2 and +1 it has taken one O's site in r²SCAN, so the atom without a site is the host's.", "r²SCAN": 2.01, "HSE06": 2.13, "DD-RSH-CAM": 2.8}, {"member": "Na", "note": "None is counted, though there may be one, in r²SCAN and HSE06. It isn't settled in DD-RSH-CAM."}, {"member": "Mg", "note": "None is counted, though there may be one, in r²SCAN and DD-RSH-CAM. It isn't settled in HSE06."}, {"member": "Al", "note": "None is counted, though there may be one, in r²SCAN. It isn't settled in HSE06 and DD-RSH-CAM."}, {"member": "Si", "note": "None is counted, though there may be one, in r²SCAN. It isn't settled in HSE06 and DD-RSH-CAM."}, {"member": "P", "note": "It is (+3/−1) in r²SCAN. It isn't settled in HSE06 and DD-RSH-CAM. It was also given starting structures that our other runs suggested, which other members may have lacked.", "r²SCAN": 4.03}, {"member": "Cl", "note": "It is (+1/−1) in each method.", "r²SCAN": 2.72, "HSE06": 2.75, "DD-RSH-CAM": 3.38}, {"member": "Ar", "note": "None is counted, though there may be one, in r²SCAN. It isn't settled in HSE06 and DD-RSH-CAM. Its charges are probably the host's."}, {"member": "K", "note": "None was found in r²SCAN. None is counted, though there may be one, in HSE06. It isn't settled in DD-RSH-CAM."}, {"member": "Ti", "note": "None is counted, though there may be one, in each method."}, {"member": "Cr", "note": "None is counted, though there may be one, in each method. It has no larger supercell."}, {"member": "Mn", "note": "None is counted, though there may be one, in r²SCAN. It isn't settled in HSE06 and DD-RSH-CAM. At a charge of +6 and +5 the larger supercell gave no usable energy for its lowest state."}, {"member": "Fe", "note": "None is counted, though there may be one, in r²SCAN. It isn't settled in HSE06 and DD-RSH-CAM."}, {"member": "Co", "note": "None is counted, though there may be one, in HSE06. It isn't settled in r²SCAN and DD-RSH-CAM."}, {"member": "Cu", "note": "None is counted, though there may be one, in each method."}, {"member": "Zn", "note": "None is counted, though there may be one, in r²SCAN and DD-RSH-CAM. It isn't settled in HSE06."}, {"member": "As", "note": "It is (+3/−1) in r²SCAN and HSE06. It isn't settled in DD-RSH-CAM.", "r²SCAN": 3.6, "HSE06": 3.7}, {"member": "Mo", "note": "None is counted, though there may be one, in each method. It was also given starting structures that our other runs suggested, which other members may have lacked. At a charge of +6 it has taken one Ta's site in r²SCAN, so the atom without a site is the host's."}, {"member": "Ru", "note": "None is counted, though there may be one, in each method. It has no larger supercell. It was also given starting structures that our other runs suggested, which other members may have lacked. At a charge of +7 it has taken one Ta's site in r²SCAN, so the atom without a site is the host's."}, {"member": "Pd", "note": "None is counted, though there may be one, in each method."}, {"member": "Ag", "note": "None was found in r²SCAN and HSE06. It isn't settled in DD-RSH-CAM."}, {"member": "W", "note": "None is counted, though there may be one, in each method. It was also given starting structures that our other runs suggested, which other members may have lacked. At a charge of +6 it has taken one Ta's site in r²SCAN, so the atom without a site is the host's."}, {"member": "Pt", "note": "None is counted, though there may be one, in each method. It has no larger supercell."}, {"member": "Au", "note": "None is counted, though there may be one, in r²SCAN. It isn't settled in HSE06 and DD-RSH-CAM."}], "agreement": {"margin": 0.05, "all methods": {"on_each_member's_sign": {"agree": 6, "disagree": 0}, "on_each_pair's_order": {"agree": 14, "disagree": 0}}, "r²SCAN against HSE06": {"on_each_member's_sign": {"agree": 5, "disagree": 0}, "on_each_pair's_order": {"agree": 10, "disagree": 0}, "mean_difference": -0.108, "mean_absolute_difference_as_percent_of_the_mean_size": 3.5, "mean_absolute_difference_in_changes_between_members_as_percent_of_their_mean_size": 7.0}, "DD-RSH-CAM against HSE06": {"on_each_member's_sign": {"agree": 5, "disagree": 0}, "on_each_pair's_order": {"agree": 10, "disagree": 0}, "mean_difference": 0.686, "mean_absolute_difference_as_percent_of_the_mean_size": 21.0, "mean_absolute_difference_in_changes_between_members_as_percent_of_their_mean_size": 7.9}}}, {"quantity": "formation energy from the elements at 0 K, with the Fermi level in mid-gap, in eV", "methods_and_checks": ["The guest comes from its element at 0 K, and any atom that it replaces returns to its own, so no compound limits their chemical potentials. The Fermi level is in the middle of HSE06's gap, and each method has its own lowest charge there. The elements have r²SCAN's structures and magnetic orders in each method, but for weak moments and moves worth under 0.05 eV, and any change that r²SCAN found in a larger supercell is added in each. Unless it's noted otherwise, the r²SCAN and rev-vdW-DF2 values are VASP's, shifted by our DFT code's difference from it on single points in r²SCAN. The HSE06 value comes from the same code and supercells as its levels, with no dispersion forces. The rev-vdW-DF2 value comes from single points in VASP on r²SCAN's structures and spins, at each charge within 0.5 eV of the lowest in r²SCAN. HSE06's and rev-vdW-DF2's formation energies haven't been checked against measurements."], "members": [{"member": "H", "r²SCAN": -0.87, "HSE06": -0.99, "rev-vdW-DF2": -0.81}, {"member": "Li", "r²SCAN": -3.28, "HSE06": -3.26, "rev-vdW-DF2": -3.18}, {"member": "B", "r²SCAN": -3.35, "HSE06": -3.48, "rev-vdW-DF2": -3.21}, {"member": "C", "note": "The shift of VASP's values is 0.21 eV downwards. It was also given starting structures that our other runs suggested, which other members may have lacked. At a charge of −4 it has taken one O's site in r²SCAN, so the atom without a site is the host's.", "r²SCAN": 0.56, "HSE06": 0.23, "rev-vdW-DF2": 0.53}, {"member": "F", "note": "At a charge of +4 the larger supercell gave no usable energy for its lowest state. At a charge of +5, +4, +3, +2 and +1 it has taken one O's site in r²SCAN, so the atom without a site is the host's.", "r²SCAN": -0.21, "rev-vdW-DF2": -0.25}, {"member": "Na", "r²SCAN": -1.97, "HSE06": -1.82, "rev-vdW-DF2": -1.7}, {"member": "Mg", "r²SCAN": -4.54, "HSE06": -4.5, "rev-vdW-DF2": -4.28}, {"member": "Al", "r²SCAN": -5.62, "HSE06": -5.66, "rev-vdW-DF2": -5.25}, {"member": "Si", "r²SCAN": -4.57, "HSE06": -4.79, "rev-vdW-DF2": -4.23}, {"member": "P", "note": "It was also given starting structures that our other runs suggested, which other members may have lacked.", "r²SCAN": -2.13, "HSE06": -2.48, "rev-vdW-DF2": -1.69}, {"member": "Cl", "r²SCAN": 3.28, "rev-vdW-DF2": 2.9}, {"member": "Ar", "note": "Its charges are probably the host's.", "r²SCAN": 4.93, "HSE06": 5.1, "rev-vdW-DF2": 4.68}, {"member": "K", "r²SCAN": 0.01, "HSE06": 0.24, "rev-vdW-DF2": 0.03}, {"member": "Ti", "note": "HSE06's value rests on elemental Ti, and a hybrid is poorly suited to a metal with partly filled d bands. The shift of VASP's values is 0.22 eV downwards.", "r²SCAN": -6.2, "HSE06": -6.38, "rev-vdW-DF2": -5.78}, {"member": "Cr", "note": "HSE06's value rests on elemental Cr, and a hybrid is poorly suited to a magnetic metal. It has no larger supercell.", "r²SCAN": -3.64, "HSE06": -3.88, "rev-vdW-DF2": -2.82}, {"member": "Mn", "note": "The charge in mid-gap is +3 in r²SCAN, +4 in rev-vdW-DF2. At a charge of +6 and +5 the larger supercell gave no usable energy for its lowest state.", "r²SCAN": -2.6, "rev-vdW-DF2": -1.86}, {"member": "Fe", "note": "HSE06's value rests on elemental Fe, and a hybrid is poorly suited to a magnetic metal.", "r²SCAN": -1.42, "HSE06": -2.06, "rev-vdW-DF2": -0.62}, {"member": "Co", "note": "The charge in mid-gap is +2 in r²SCAN, +2 in HSE06, +3 in rev-vdW-DF2. HSE06's value rests on elemental Co, and a hybrid is poorly suited to a magnetic metal.", "r²SCAN": -0.82, "HSE06": -1.9, "rev-vdW-DF2": -0.21}, {"member": "Cu", "note": "The charge in mid-gap is +2 in r²SCAN, +2 in HSE06, +1 in rev-vdW-DF2.", "r²SCAN": 0.31, "HSE06": 0.06, "rev-vdW-DF2": 0.41}, {"member": "Zn", "r²SCAN": -1.64, "HSE06": -1.66, "rev-vdW-DF2": -1.33}, {"member": "As", "r²SCAN": 0.64, "HSE06": 0.29, "rev-vdW-DF2": 0.91}, {"member": "Mo", "note": "The charge in mid-gap is +6 in r²SCAN, +4 in HSE06, +6 in rev-vdW-DF2. HSE06's value rests on elemental Mo, and a hybrid is poorly suited to a metal with partly filled d bands. It was also given starting structures that our other runs suggested, which other members may have lacked. At a charge of +6 it has taken one Ta's site in r²SCAN, so the atom without a site is the host's.", "r²SCAN": -1.6, "HSE06": -1.59, "rev-vdW-DF2": -1.4}, {"member": "Ru", "note": "HSE06's value rests on elemental Ru, and a hybrid is poorly suited to a metal with partly filled d bands. It has no larger supercell. It was also given starting structures that our other runs suggested, which other members may have lacked. At a charge of +7 it has taken one Ta's site in r²SCAN, so the atom without a site is the host's.", "r²SCAN": 0.34, "HSE06": -0.13, "rev-vdW-DF2": 0.48}, {"member": "Pd", "note": "HSE06's value rests on elemental Pd, and a hybrid is poorly suited to a metal with partly filled d bands.", "r²SCAN": 1.98, "HSE06": 1.75, "rev-vdW-DF2": 2.3}, {"member": "Ag", "r²SCAN": 1.6, "HSE06": 1.65, "rev-vdW-DF2": 1.7}, {"member": "W", "note": "HSE06's value rests on elemental W, and a hybrid is poorly suited to a metal with partly filled d bands. The shift of VASP's values is 0.56 eV downwards. It was also given starting structures that our other runs suggested, which other members may have lacked. At a charge of +6 it has taken one Ta's site in r²SCAN, so the atom without a site is the host's.", "r²SCAN": -2.59, "HSE06": -2.56, "rev-vdW-DF2": -2.31}, {"member": "Pt", "note": "HSE06's value rests on elemental Pt, and a hybrid is poorly suited to a metal with partly filled d bands. The shift of VASP's values is 0.22 eV downwards. It has no larger supercell.", "r²SCAN": 2.21, "HSE06": 1.97, "rev-vdW-DF2": 2.36}, {"member": "Au", "r²SCAN": 2.95, "rev-vdW-DF2": 2.92}], "agreement": {"margin": 0.1, "all methods": {"on_each_member's_sign": {"agree": 25, "disagree": 1, "too_close_to_tell": 2}, "on_each_pair's_order": {"agree": 351, "disagree": 11, "too_close_to_tell": 16}}, "rev-vdW-DF2 against r²SCAN": {"on_each_member's_sign": {"agree": 27, "disagree": 0, "too_close_to_tell": 1}, "on_each_pair's_order": {"agree": 363, "disagree": 3, "too_close_to_tell": 12}, "mean_difference": 0.233, "mean_absolute_difference_as_percent_of_the_mean_size": 12.1, "mean_absolute_difference_in_changes_between_members_as_percent_of_their_mean_size": 9.9}, "HSE06 against r²SCAN": {"on_each_member's_sign": {"agree": 21, "disagree": 1, "too_close_to_tell": 2}, "on_each_pair's_order": {"agree": 258, "disagree": 7, "too_close_to_tell": 11}, "mean_difference": -0.175, "mean_absolute_difference_as_percent_of_the_mean_size": 9.8, "mean_absolute_difference_in_changes_between_members_as_percent_of_their_mean_size": 9.9}}}, {"quantity": "its charge with the Fermi level in mid-gap", "methods_and_checks": ["Each member is one guest atom in a supercell at one k-point, corrected for the cell's size, and usually by a larger cell in r²SCAN, which in narrow gaps has four. With VASP its structures were searched for in PBEsol and relaxed in r²SCAN, with rVV10 where that is named. The hybrids HSE06 and DD-RSH-CAM, in our DFT code, start mainly from those and from each other's, and r²SCAN's levels are set against HSE06's band edges, so the three aren't independent. Spin–orbit coupling is left out. Where an element has several sites, members may be on different ones. A value that isn't settled is left out, and the members' own records have further doubts. On 104 measured levels r²SCAN was 14% of the gap off on average, which passed our mark. It missed on 3d metals on a site and in Ge. On 105 measured levels HSE06 was 13% of the gap off on average, which passed our mark. It missed on 3d metals on a site, on interstitials and in Ge. On 98 measured levels DD-RSH-CAM was 16% of the gap off on average, which passed our mark. It missed on 3d metals on a site, on interstitials, in Ge, on single acceptors, on interstitial hydrogen and on 3d metals. The tests of the method as it's run here weren't blind: the calculation, and our rules for which values count, were refined after results on those cases had been seen, though nothing was fitted to them. In earlier blind tests against measurement, all three passed our mark on hydrogen and missed it on single donors, and r²SCAN passed it on 3d metals and missed it on single acceptors. In the tallies, a charge of 0 or two equal charges count as too close to tell."], "members": [{"member": "H", "r²SCAN": 1.0, "HSE06": 1.0, "DD-RSH-CAM": 1.0}, {"member": "Li", "r²SCAN": 1.0, "HSE06": 1.0}, {"member": "B", "r²SCAN": 3.0, "HSE06": 3.0, "DD-RSH-CAM": 3.0}, {"member": "C", "note": "It was also given starting structures that our other runs suggested, which other members may have lacked. At a charge of −4 it has taken one O's site in r²SCAN, so the atom without a site is the host's.", "r²SCAN": 4.0, "HSE06": 4.0, "DD-RSH-CAM": 4.0}, {"member": "F", "note": "At a charge of +4 the larger supercell gave no usable energy for its lowest state. At a charge of +5, +4, +3, +2 and +1 it has taken one O's site in r²SCAN, so the atom without a site is the host's.", "r²SCAN": -1.0}, {"member": "Na", "r²SCAN": 1.0, "HSE06": 1.0}, {"member": "Mg", "r²SCAN": 2.0, "HSE06": 2.0, "DD-RSH-CAM": 2.0}, {"member": "Al", "r²SCAN": 3.0, "HSE06": 3.0, "DD-RSH-CAM": 3.0}, {"member": "Si", "r²SCAN": 4.0, "HSE06": 4.0, "DD-RSH-CAM": 4.0}, {"member": "P", "note": "It was also given starting structures that our other runs suggested, which other members may have lacked.", "r²SCAN": 5.0, "HSE06": 5.0, "DD-RSH-CAM": 5.0}, {"member": "Cl", "r²SCAN": 1.0, "DD-RSH-CAM": 1.0}, {"member": "Ar", "note": "Its charges are probably the host's.", "r²SCAN": 0.0, "HSE06": 0.0}, {"member": "K", "r²SCAN": 1.0, "HSE06": 1.0}, {"member": "Ti", "r²SCAN": 4.0, "HSE06": 4.0, "DD-RSH-CAM": 4.0}, {"member": "Cr", "note": "It has no larger supercell.", "r²SCAN": 3.0, "HSE06": 3.0, "DD-RSH-CAM": 3.0}, {"member": "Mn", "note": "At a charge of +6 and +5 the larger supercell gave no usable energy for its lowest state.", "r²SCAN": 3.0}, {"member": "Fe", "r²SCAN": 3.0, "HSE06": 3.0, "DD-RSH-CAM": 3.0}, {"member": "Co", "r²SCAN": 2.0, "HSE06": 2.0}, {"member": "Cu", "r²SCAN": 2.0, "HSE06": 2.0, "DD-RSH-CAM": 2.0}, {"member": "Zn", "r²SCAN": 2.0, "HSE06": 2.0, "DD-RSH-CAM": 2.0}, {"member": "As", "r²SCAN": 5.0, "HSE06": 5.0}, {"member": "Mo", "note": "It was also given starting structures that our other runs suggested, which other members may have lacked. At a charge of +6 it has taken one Ta's site in r²SCAN, so the atom without a site is the host's.", "r²SCAN": 6.0, "HSE06": 4.0, "DD-RSH-CAM": 4.0}, {"member": "Ru", "note": "It has no larger supercell. It was also given starting structures that our other runs suggested, which other members may have lacked. At a charge of +7 it has taken one Ta's site in r²SCAN, so the atom without a site is the host's.", "r²SCAN": 2.0, "HSE06": 2.0, "DD-RSH-CAM": 3.0}, {"member": "Pd", "r²SCAN": 2.0, "HSE06": 2.0, "DD-RSH-CAM": 2.0}, {"member": "Ag", "r²SCAN": 1.0, "HSE06": 1.0}, {"member": "W", "note": "It was also given starting structures that our other runs suggested, which other members may have lacked. At a charge of +6 it has taken one Ta's site in r²SCAN, so the atom without a site is the host's.", "r²SCAN": 6.0, "HSE06": 6.0, "DD-RSH-CAM": 6.0}, {"member": "Pt", "note": "It has no larger supercell.", "r²SCAN": 4.0, "HSE06": 4.0, "DD-RSH-CAM": 4.0}, {"member": "Au", "r²SCAN": 1.0}], "agreement": {"all methods": {"on_each_member's_sign": {"agree": 24, "disagree": 0, "too_close_to_tell": 1}, "on_each_pair's_order": {"agree": 243, "disagree": 2, "too_close_to_tell": 48}}, "HSE06 against r²SCAN": {"on_each_member's_sign": {"agree": 23, "disagree": 0, "too_close_to_tell": 1}, "on_each_pair's_order": {"agree": 231, "disagree": 2, "too_close_to_tell": 43}, "mean_difference": -0.0833, "mean_absolute_difference_as_percent_of_the_mean_size": 3.0, "mean_absolute_difference_in_changes_between_members_as_percent_of_their_mean_size": 8.7}, "DD-RSH-CAM against r²SCAN": {"on_each_member's_sign": {"agree": 18, "disagree": 0}, "on_each_pair's_order": {"agree": 120, "disagree": 1, "too_close_to_tell": 32}, "mean_difference": -0.0556, "mean_absolute_difference_as_percent_of_the_mean_size": 5.3, "mean_absolute_difference_in_changes_between_members_as_percent_of_their_mean_size": 19.4}}}, {"quantity": "the distance from the guest to its nearest atom at that charge, in Å", "methods_and_checks": ["It is VASP's, in the first supercell, after a search in PBEsol, and wasn't checked against measurement. Each functional relaxes from the last one's structure, and stops once it's predicted to gain under 8 meV more (16 in r²SCAN, after its first step), so distances may be a few hundredths of an Å off its own minimum, or still the last one's."], "members": [{"member": "H", "r²SCAN": 0.97}, {"member": "Li", "r²SCAN": 1.91}, {"member": "B", "r²SCAN": 1.38}, {"member": "C", "note": "It was also given starting structures that our other runs suggested, which other members may have lacked. At a charge of −4 it has taken one O's site in r²SCAN, so the atom without a site is the host's.", "r²SCAN": 1.27}, {"member": "F", "note": "At a charge of +4 the larger supercell gave no usable energy for its lowest state. At a charge of +5, +4, +3, +2 and +1 it has taken one O's site in r²SCAN, so the atom without a site is the host's.", "r²SCAN": 2.05}, {"member": "Na", "r²SCAN": 2.05}, {"member": "Mg", "r²SCAN": 1.94}, {"member": "Al", "r²SCAN": 1.83}, {"member": "Si", "r²SCAN": 1.74}, {"member": "P", "note": "It was also given starting structures that our other runs suggested, which other members may have lacked.", "r²SCAN": 1.54}, {"member": "Cl", "r²SCAN": 1.8}, {"member": "Ar", "note": "Its charges are probably the host's.", "r²SCAN": 2.33}, {"member": "K", "r²SCAN": 2.22}, {"member": "Ti", "r²SCAN": 1.86}, {"member": "Cr", "note": "It has no larger supercell.", "r²SCAN": 1.93}, {"member": "Mn", "note": "At a charge of +6 and +5 the larger supercell gave no usable energy for its lowest state.", "r²SCAN": 1.87}, {"member": "Fe", "r²SCAN": 1.9}, {"member": "Co", "r²SCAN": 1.97}, {"member": "Cu", "r²SCAN": 1.9}, {"member": "Zn", "r²SCAN": 1.92}, {"member": "As", "r²SCAN": 1.79}, {"member": "Mo", "note": "It was also given starting structures that our other runs suggested, which other members may have lacked. At a charge of +6 it has taken one Ta's site in r²SCAN, so the atom without a site is the host's.", "r²SCAN": 1.74}, {"member": "Ru", "note": "It has no larger supercell. It was also given starting structures that our other runs suggested, which other members may have lacked. At a charge of +7 it has taken one Ta's site in r²SCAN, so the atom without a site is the host's.", "r²SCAN": 2.05}, {"member": "Pd", "r²SCAN": 2.09}, {"member": "Ag", "r²SCAN": 2.09}, {"member": "W", "note": "It was also given starting structures that our other runs suggested, which other members may have lacked. At a charge of +6 it has taken one Ta's site in r²SCAN, so the atom without a site is the host's.", "r²SCAN": 1.77}, {"member": "Pt", "note": "It has no larger supercell.", "r²SCAN": 1.98}, {"member": "Au", "r²SCAN": 2.0}]}]}